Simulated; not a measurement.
{"title": "Diffusion of P through RuO₂, as an interstitial", "series": ["Light impurities in RuO₂, between the sites", "P in conducting borides, oxides and phosphides, between the sites"], "method": "Plane-wave PAW DFT in VASP 6.6.1, in a neutral periodic cell of the ideal crystal, of fixed size, with no spin–orbit coupling. The supercells have no spin, though PBEsol tested the guest's main structures for a moment. The learned potentials PET-MAD-S 1.6 and PET-OMat-S 1.0 proposed structures and shaped the optimiser's steps, and give none of the values. r²SCAN relaxed them with quicker settings: a coarse 2×2×2 k-mesh, a smearing of 0.2 eV, a cutoff of 400 eV, and softer PAW datasets, some with fewer semicore shells. Those also gave the guest's force constants, by central differences with the host held still. Its final energies are single points at 500 eV, with the recommended or harder datasets, on a 5×5×5 mesh in the coarse mesh's density (Harris's energy), extrapolated from a smearing of 0.1 eV to none. For those each structure was given any symmetry that it had within 0.1 Å, and stretched to those datasets' lattice, which was relaxed at 800 eV. r²SCAN+rVV10, PBEsol and RPBE gave single points at those structures on the coarse mesh, stretched to each one's own lattice (for r²SCAN+rVV10 only to first order, by the pressure), and take r²SCAN's correction for the mesh and its force constants. Each relaxed its own gases and elements.", "search": "Between them the potentials found 45 forms and tried 221 paths. r²SCAN's runs on those that could matter numbered 70 for single points, 7 for relaxations and 7 for searches for saddles. Each new saddle that converged was followed down to its ends. Twenty random cases were searched again, harder and from another seed but with the same potentials. They gave no path that was over 0.02 eV (1%) lower. The guest may push out a host atom that stays near, but the crystal has no other defect. In a real film, grain boundaries are often much faster than the lattice.", "definitions": "A migration barrier is the highest saddle of the lowest path found on which the guest can travel without end in those directions, over its lowest form. Directions are on the conventional cell's three axes. The diffusivity is a lone interstitial's, from harmonic transition-state theory for each hop found, summed over the crystal's network of them. It counts only the guest's own vibrations, and leaves out the host's, tunnelling, recrossing, expansion, melting and changes of phase. The theory fails where a barrier is under a few kT, and an error of 0.1 eV is 0.75 decades at 400 °C. The activation energy and D₀ are those of the tangent to ln D against 1/kT. The permeability is the interstitials' steady flux times a film's thickness, with 1 bar of each named gas on one side and no guest on the other. It assumes a dilute solution, surfaces in equilibrium with the gases, and that no compound of the guest forms, so under a reactive gas it's only a coefficient, to be scaled down to the guest's real activity. A relaxation volume is the defect's swelling of the crystal at a fixed shape: the rise in the cell's pressure times its volume, over the bulk modulus for an even scaling of the perfect crystal. A free crystal's can differ much where the crystal is anisotropic or its atoms shift under pressure, and a small one even in sign. The strain energy is roughly what the even swelling would release, and hasn't been taken off.", "known_errors": "We found no sound measurement for this sort of guest and host, so these values are unchecked. In tests, a still finer mesh moved barriers by up to 0.04 eV (3%) in eight cases, harder datasets at 600 eV by up to 0.01 eV (1%) in six, and a self-consistent density by as much in five. The fine mesh's own correction can be 0.2 eV (about 10%), so the path that the coarse one chose may not be quite the lowest. The cell's size wasn't tested. Relaxation volumes come from the coarse mesh, and were up to 12% off for five interstitials, and probably about 20% for copper's vacancy, though one doubtful test gave 50%. A hop that seemed to lie well under the highest had only one single point, which can miss its top.", "doubts": ["In tests with spin in another program, r²SCAN gave this crystal moments, alone or around a vacancy, which are probably an error of that functional. These runs leave them out.", "Some of these results are doubtful; see the notes after them."], "host": {"name": "RuO₂", "structure": "rutile", "space_group": "P4_2/mnm (136)", "r²SCAN lattice constants, Å": [4.482, 4.482, 3.11], "r²SCAN bulk modulus, under a uniform stretch with no relaxation, GPa": 290, "supercell": "144 sites, about 13 Å or more from their images", "formation energy, eV per atom": {"r²SCAN": -1.17, "r²SCAN+rVV10": -1.22, "PBEsol": -1.11, "RPBE": -0.84}, "r²SCAN mean Bader charges, e": {"Ru": 1.82, "O": -0.91}}, "traps": "In r²SCAN, the O vacancy binds this guest by 2.03 eV. That vacancy isn't a plain one: with the guest a host atom leaves its site. In r²SCAN, the Ru vacancy binds this guest by 5.48 eV. With vacancies in equilibrium, r²SCAN has at most about 10^-13 of the guests as interstitials at 400 °C. So a measured diffusivity would be that much lower, unless the guest moves faster with vacancies, which wasn't calculated. Such traps lower the effective diffusivity, but not the steady permeation by interstitials.", "values": {"migration barrier along [0 0 1], eV": {"static": {"r²SCAN": 1.73, "r²SCAN+rVV10": 1.76, "PBEsol": 1.81, "RPBE": 1.71}, "with zero-point energies": {"r²SCAN": 1.69, "r²SCAN+rVV10": 1.72, "PBEsol": 1.77, "RPBE": 1.67}}, "migration barrier in all three dimensions, eV": {"static": {"r²SCAN": 1.78, "r²SCAN+rVV10": 1.79, "PBEsol": 1.87, "RPBE": 1.77}, "with zero-point energies": {"r²SCAN": 1.74, "r²SCAN+rVV10": 1.75, "PBEsol": 1.83, "RPBE": 1.74}}, "agreement": "r²SCAN, r²SCAN+rVV10, PBEsol and RPBE put the lowest static barrier from 1.71 to 1.81 eV, a spread of 6% of r²SCAN's value.", "diffusivity in the fastest direction": {"direction, in r²SCAN at 400 °C": "along [0 0 1]", "log₁₀ D, with D in m²/s": {"100 °C": {"r²SCAN": -29.9, "r²SCAN+rVV10": -30.2, "PBEsol": -31.2, "RPBE": -29.7}, "400 °C": {"r²SCAN": -19.6, "r²SCAN+rVV10": -19.7, "PBEsol": -20.4, "RPBE": -19.5}, "800 °C": {"r²SCAN": -14.8, "r²SCAN+rVV10": -14.9, "PBEsol": -15.3, "RPBE": -14.8}}, "activation energy at 400 °C, eV": {"r²SCAN": 1.71, "r²SCAN+rVV10": 1.73, "PBEsol": 1.79, "RPBE": 1.69}, "log₁₀ D₀ at 400 °C, with D₀ in m²/s": {"r²SCAN": -6.8, "r²SCAN+rVV10": -6.8, "PBEsol": -7.0, "RPBE": -6.9}}, "diffusivity in the slowest direction": {"direction, in r²SCAN at 400 °C": "within the (0 0 1) plane", "log₁₀ D, with D in m²/s": {"100 °C": {"r²SCAN": -30.6, "r²SCAN+rVV10": -30.7, "PBEsol": -31.5, "RPBE": -30.5}, "400 °C": {"r²SCAN": -20.0, "r²SCAN+rVV10": -20.0, "PBEsol": -20.4, "RPBE": -19.9}, "800 °C": {"r²SCAN": -15.1, "r²SCAN+rVV10": -15.1, "PBEsol": -15.4, "RPBE": -15.0}}, "activation energy at 400 °C, eV": {"r²SCAN": 1.76, "r²SCAN+rVV10": 1.77, "PBEsol": 1.84, "RPBE": 1.75}, "log₁₀ D₀ at 400 °C, with D₀ in m²/s": {"r²SCAN": -6.8, "r²SCAN+rVV10": -6.8, "PBEsol": -6.7, "RPBE": -6.8}}, "log₁₀ of the permeability in the fastest direction, in atoms m⁻¹ s⁻¹": {"under P₂": {"100 °C": {"r²SCAN": 7.8, "r²SCAN+rVV10": 8.9, "PBEsol": 1.9, "RPBE": -0.4}, "400 °C": {"r²SCAN": 11.9, "r²SCAN+rVV10": 12.5, "PBEsol": 8.5, "RPBE": 7.3}, "800 °C": {"r²SCAN": 13.8, "r²SCAN+rVV10": 14.2, "PBEsol": 11.7, "RPBE": 10.9}}, "under PH₃ and H₂": {"100 °C": {"r²SCAN": 1.5, "r²SCAN+rVV10": 2.6, "PBEsol": -5.8, "RPBE": -4.6}, "400 °C": {"r²SCAN": 10.8, "r²SCAN+rVV10": 11.4, "PBEsol": 6.6, "RPBE": 7.4}, "800 °C": {"r²SCAN": 15.2, "r²SCAN+rVV10": 15.6, "PBEsol": 12.6, "RPBE": 13.0}}}}, "the lowest form, in r²SCAN": {"form": "The guest lies 0.73 Å from the nearest site, which is one of Ru. Site with no atom of its own within 0.7 Å: Ru (0.7 Å from the guest). An atom of Ru (2.2 Å from the guest) lies off the sites, or shares one.", "guest's nearest atoms' distances, Å": {"O": [1.54, 1.56, 1.56]}, "guest's Bader charge, e": 2.88, "guest's Bader volume, Å³": 5.0, "quanta of the guest's vibrations, meV": [70, 81, 84], "relaxation volume, Å³": 15.5, "strain energy of the fixed cell, eV": 0.14, "atoms around the guest (x y z from it, Å)": "O 0.86 1.28 0.00; O 0.23 -0.76 1.34; O 0.23 -0.76 -1.34; Ru -2.08 0.69 0.00; O -2.29 -1.24 0.00; O -1.76 0.91 1.85; O -1.76 0.91 -1.85; O 2.47 -1.41 0.00; Ru 1.59 -2.30 1.54; Ru 1.59 -2.30 -1.54; O 0.68 -3.15 0.00; Ru 1.60 2.30 1.61; Ru 1.60 2.30 -1.61; Ru -0.72 0.07 3.17; Ru -0.72 0.07 -3.17; O 2.93 0.90 1.56; O 2.93 0.90 -1.56"}, "the highest saddle for travel in all three dimensions, in r²SCAN": {"on a hop in which": "an atom of O moves 0.61 Å", "form": "The guest lies 1.52 Å from the nearest site, which is one of O.", "guest's nearest atoms' distances, Å": {"O": [1.63, 1.64, 1.66, 1.67, 2.08]}, "guest's Bader charge, e": 3.16, "guest's Bader volume, Å³": 4.0, "quanta of the guest's vibrations, meV": [48, 62, 76], "relaxation volume, Å³": 14.4, "strain energy of the fixed cell, eV": 0.12, "atoms around the guest (x y z from it, Å)": "O 0.55 0.96 1.19; O -1.47 0.72 -0.12; O 1.35 -0.97 -0.09; O 0.49 0.84 -1.35; O -0.93 -1.23 1.40; Ru -0.20 -2.35 -0.20; Ru -0.24 2.48 -0.16; O -1.12 -1.46 -1.79; Ru 2.33 -0.09 1.49; Ru 2.27 -0.10 -1.73; Ru -2.56 -0.05 1.47; Ru -2.51 -0.10 -1.76; O 3.07 0.79 -0.14; O 1.31 -0.93 3.00; O -3.34 -0.94 -0.14; O -1.62 0.84 2.98"}, "path": {"about": "These hops can be repeated without end, with any steps between forms that differ by under 0.35 Å, which are taken to have no barrier and aren't listed. Energies here are r²SCAN's with the quicker settings, which can be 0.1 eV or more off, over form A, which is the lowest. A form with no energy wasn't fully relaxed in DFT, and its shape may be a learned potential's. A is in none of these hops, so the barrier includes their forms' height over it, and reaching them from A may cost more.", "forms": {"A": {"energy, eV": 0.0, "form": "The guest lies 0.73 Å from the nearest site, which is one of Ru. Site with no atom of its own within 0.7 Å: Ru (0.7 Å from the guest). An atom of Ru (2.2 Å from the guest) lies off the sites, or shares one.", "guest's nearest atoms' distances, Å": {"O": [1.54, 1.56, 1.56]}}, "B": {"energy, eV": 0.68, "form": "The guest lies 1.8 Å from the nearest site, which is one of O.", "guest's nearest atoms' distances, Å": {"O": [1.55, 1.55, 1.55, 1.55]}}, "C": {"energy, eV": 1.53, "form": "The guest lies 1.64 Å from the nearest site, which is one of O.", "guest's nearest atoms' distances, Å": {"O": [1.6, 1.63, 1.64, 1.69, 1.73]}}, "D": {"energy, eV": null, "form": "The guest lies 1.62 Å from the nearest site, which is one of O.", "guest's nearest atoms' distances, Å": {"O": [1.67, 1.67, 1.76, 1.76, 1.76, 1.76]}}}, "hops": [{"from": "B", "to": "C", "in which": "an atom of O moves 0.75 Å", "top, eV": 1.65}, {"from": "C", "to": "D", "top, eV": null, "note": "No saddle was shown to join these forms. The path is a learned potential's or a straight one, which DFT checked only by single points."}, {"from": "D", "to": "C", "top, eV": null, "note": "No saddle was shown to join these forms. The path is a learned potential's or a straight one, which DFT checked only by single points."}, {"from": "C", "to": "B", "in which": "an atom of O moves 0.75 Å", "top, eV": 1.65}]}, "notes_on_the_results": {"doubts": ["In the lowest interstitial at least one of the host's atoms has left its own site, which may take a high barrier. The values assume that such an atom stays near, though it may go off altogether and leave the guest with a vacancy. By the quicker settings, the guest in the undisturbed crystal lies about 0.7 eV higher, and would have a higher solution energy, a stronger binding to vacancies and perhaps a lower barrier, by up to that much.", "The hop that limits travel along [0 0 1] has no final energy, so that barrier is rougher.", "At a limiting saddle it's mostly the host's atoms that move, so its prefactor assumes a quantum of 20 meV for them.", "The barrier rests on a hop that DFT checked only by single points, as no descent from a saddle confirmed it. Without that hop the quicker settings give 1.82 eV, in place of 1.76."]}, "run_times": ["a perfect crystal, relaxed in r²SCAN in VASP, 3 runs (2 to 6 atoms): 171 to 613 s each on 32 vCPUs (AMD EPYC).", "a perfect crystal, relaxed in PBEsol in VASP, 2 runs (2 to 6 atoms): 61 to 317 s each on 32 vCPUs (AMD EPYC).", "a perfect crystal, relaxed in RPBE in VASP, 2 runs (2 to 6 atoms): 104 to 444 s each on 32 vCPUs (AMD EPYC).", "a perfect crystal, relaxed in r²SCAN+rVV10 in VASP, 2 runs (2 to 6 atoms): 169 to 562 s each on 32 vCPUs (AMD EPYC, Intel Xeon).", "a reference gas, relaxed in r²SCAN in VASP, with its vibrations, 4 runs (2 to 4 atoms): 186 to 478 s each on 16 vCPUs (AMD EPYC).", "a reference gas, relaxed in PBEsol in VASP, with its vibrations, 4 runs (2 to 4 atoms): 65 to 297 s each on 16 vCPUs (AMD EPYC, Intel Xeon).", "a reference gas, relaxed in RPBE in VASP, with its vibrations, 4 runs (2 to 4 atoms): 90 to 297 s each on 16 vCPUs (AMD EPYC).", "a reference gas, relaxed in r²SCAN+rVV10 in VASP, with its vibrations, 4 runs (2 to 4 atoms): 446 to 1,077 s each on 16 vCPUs (AMD EPYC).", "single points in r²SCAN and r²SCAN+rVV10 in VASP, with Bader charges by critic2, and r²SCAN's levels on the fine mesh, 5 runs (144 to 145 atoms): 7,766 to 19,616 s each on 32 vCPUs (AMD EPYC, Intel Xeon).", "a PBEsol single point in VASP, on the coarse mesh, 5 runs (144 to 145 atoms): 1,091 to 2,065 s each on 16 vCPUs (AMD EPYC, Intel Xeon).", "a RPBE single point in VASP, on the coarse mesh, 5 runs (144 to 145 atoms): 1,322 to 1,889 s each on 16 vCPUs (AMD EPYC, Intel Xeon).", "a search for forms and paths with the learned potential PET-MAD-S 1.6, which only proposes structures (145 atoms): 6,296 s on 8 vCPUs (AMD EPYC).", "a search for forms and paths with the learned potential PET-OMat-S 1.0, which only proposes structures (145 atoms): 2,407 s on 8 vCPUs (AMD EPYC).", "the choice of the next runs, with any further paths from the learned potential PET-MAD-S 1.6, 19 runs: 3 to 984 s each on 4 vCPUs (AMD EPYC, Intel Xeon).", "a r²SCAN single point in VASP, to screen a proposed structure, 70 runs (145 atoms): 785 to 5,823 s each on 16 vCPUs (AMD EPYC, Intel Xeon).", "a r²SCAN relaxation in VASP, with the guest's force constants, 7 runs (145 atoms): 3,324 to 8,492 s each on 32 vCPUs (AMD EPYC, Intel Xeon).", "a r²SCAN search for a saddle in VASP, with the guest's force constants and a descent to its ends, 7 runs (145 atoms): 4,658 to 22,082 s each on 32 vCPUs (AMD EPYC, Intel Xeon).", "PBEsol single points in VASP, with and without spin, 2 runs (145 atoms): 2,199 to 3,083 s each on 16 vCPUs (AMD EPYC)."]}